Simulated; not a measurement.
{"formula": "AgPtO3", "space_group": "Fd-3m", "property": "magnetocrystalline anisotropy and orbital moments", "method": {"name": "r²SCAN with spin–orbit coupling, by second variation with a local stand-in for r²SCAN's exchange–correlation kernel in the spins' response", "program": "dft", "known_error": "On 20 ferromagnetic metals in our tests, given their measured structures and orders, it had the measured easy direction for 15 and the anisotropy constant within a factor of two for 10, but another order can reverse its sign."}, "notes": ["These values belong to the calculated collinear order, which may well not be the real one, and another order would have others.", "The finest k-mesh has 216 points, with 142 empty bands and a smearing of 0.1 eV.", "By its cubic symmetry the crystal has no anisotropy of second order.", "The remaining notes are on the crystal's structure and ground state.", "Without a U, r²SCAN can turn an insulating oxide or halide with moments into a metal.", "r²SCAN can give a metal moments that are too large, or that the real one lacks, and can choose the wrong order."], "caution": "The crystal's structure or ground state is in some doubt; see the notes after the results.", "values": {"anisotropy_constant_MJ_per_m3": null}, "structure": {"origin_choice": 2, "cell": {"a": 10.036}, "sites": [["Ag", "16c", 0, 0, 0], ["Pt", "16d", 0.5, 0.5, 0.5], ["O", "48f", 0.4136, 0.125, 0.125]], "relaxed_in": "r²SCAN", "starting_structure": "a guess, made by putting other elements into another crystal's structure, and relaxing or resizing it with learned potentials"}, "ground_state": {"method": "r²SCAN", "program": "dft", "energy_above_hull_meV_per_atom": 36, "magnetic_order": "ferromagnetic"}, "notes_on_the_results": {"notes": ["None of the figures below is given as a value, since it is an oxide or a halide that comes out as a metal, which is often false and then spoils the anisotropy.", "Spin–orbit coupling is added to the collinear state by second variation. In r²SCAN the spin moments within atomic spheres are Ag 0.17, Pt 0.20, O 0.18 μB. The net spin moment gives μ₀M = 0.18 T.", "Orbital moments within atomic spheres, in second variation, with the spins along a, and positive where parallel to the atom's spin: Ag 0.022; Pt 0.061; O 0.009 μB.", "The remaining notes are on the crystal's structure and ground state.", "The crystal lies 36 meV per atom above another structure of this formula, one from our own calculations in space group Cmmm.", "The Ag and Pt ions lie on a symmetry axis and, by a rough count from the net moment, may have their d level partly filled, and no run started from a Jahn–Teller distortion that alternates from ion to ion. So r²SCAN could have missed a gap that needs such a distortion, or an order of the orbitals or charges."]}, "run_times": {"this_property": ["r²SCAN single point with force-theorem magnetic anisotropy (20 atoms, 6×6×6 k-mesh, spin-polarised): 40 s on 16 vCPUs (AMD EPYC)."]}}